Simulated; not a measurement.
{"property": "local vibrational modes of a defect", "host": "α-Al₂O₃", "formula": "Al2O3", "defect": "C on a site of O paired with Si on a site of Al", "symbol": "C_O–Si_Al", "charge": "+2", "space_group_of_the_host": "R-3c", "series": ["Local modes of C on a site of O paired with another defect, in α-Al₂O₃", "Local modes of C_O–Si_Al in α-Al₂O₃, by charge", "Local modes of C_O–Si_Al(+2) across hosts"], "method": "Every value is calculated by DFT, and not measured, in the plane-wave PAW program VASP 6.6.1, and is in the meta-GGA r²SCAN unless it's under another method's name. The cell has 190 sites, on the lattice of r²SCAN in our DFT code, with one mean-value k-point, a cutoff of 500 eV and the PAW files Al, C_GW_new, O_GW_new and Si. Its charge has a uniform background, and its forces no correction for that. Each run began with a rough one in PBEsol, from neutral atoms, whose mismatch in charge can set off a BRMIX warning there. The form and spin that it starts from were the lowest at this charge in HSE06, in a search of many sites, shapes and spins in our DFT code, on an earlier build, in which this charge is stable for some Fermi levels. That leaves out states whose carrier spreads into the host's bands. Such a search misses a lower form in about 4% of cases. r²SCAN relaxed that start, and moved each light atom (C#1 and Si#2) by ±0.02 Å along three axes. The other force constants began as the perfect supercell's in r²SCAN, with guessed springs for new bonds. Those that a local mode needs were then calculated, by further moves along it, until at least 95% of it lay along calculated moves. That analysis is by our own code. To compare methods, r²SCAN, the screened hybrid HSE06 and the GGAs PBEsol and RPBE were each set to relax the defect in a cell of 80 sites with one k-point, and to move it there along the highest of those modes, up to three (only the highest of a degenerate set), allowing for a small change in their shape. All keep that one lattice. Each method's own would change its values. There is no dispersion term, spin–orbit coupling, temperature or zero-point expansion of the lattice.", "lab_check": "For modes of heavier atoms, r²SCAN passed a check against 45 measured lines in semiconductors, with none in an oxide. It found no mode for one. Its harmonic values of the rest were 2.0% off on average and 9% at worst, and its changes between defects in one host were 8% off, with the right sign in 269 of the 270 that were over 3%. HSE06 was about 2% off, and PBEsol and RPBE 3 to 4% too low. Over both H and heavier atoms, 45 isotope shifts were 4.6% off. Most of the measured lines were read in abstracts, reviews and tables, and no mode in a gap of the host's bands was among them.", "known_error": "Most defects' modes in such crystals differ by under 3% between this cell and a smaller one. But among those for which the smaller was given up, as here, they differed by up to 15%, and no cell larger than this one was tried. Harder PAW files at 950 eV changed 115 defects' modes by 0.5% on average and 7% at most. Moving every atom changed three defects' by at most 0.2%. A mode near a band's edge can count as local in one cell and not in another, and one can be missed if it's weakly localised, above all in a gap, or if it lies mostly on a displaced neighbour. Under 1,000 cm⁻¹ HSE06's values, which come from its forces, are now and then rough. ", "definitions": "A local mode here lies outside the perfect crystal's phonon bands (over 1% above their top, or in a gap and 2.5% clear of them), and has at least 30% of its kinetic energy on the light atoms and their neighbours. The defect's other atoms may have modes of their own, which are given apart, and only where they were calculated and lie over 2% above the bands. The point group is that of the atoms within about 3 Å of the defect, to 0.05 Å. Modes that it makes degenerate are given as one, at their mean, since the cell's shape and its k-points can split them, and can lower the point group too. Wavenumbers are harmonic unless they're called anharmonic, and are for each element's commonest isotope. Whether a mode shows in infrared absorption or Raman scattering isn't calculated. A light atom's force constants and own wavenumbers are with every other atom held, along its three principal axes, and aren't lines of a spectrum. Its quartiles are those of the wavenumbers among which its kinetic energy along that axis is shared once all atoms move. Inside the host's bands these are rough, since they rest mostly on the perfect crystal's force constants, and are no sharp lines. A small v is a vacancy.", "notes": ["A smaller cell, of 80 sites, was tried first and given up. A light atom's bond came out 1.5% off the search's."], "structure_in_r²SCAN": {"shape": "One C lies 0.54 Å from a 4-fold site of O, with 1 O at 1.57 Å, 1 Si at 1.87 Å and 2 Al at 2.07 to 2.08 Å. One Si lies on a 6-fold site of Al, with 5 O at 1.78 to 1.93 Å and 1 C at 1.87 Å. Those two atoms are 1.87 Å apart. Of the host's other atoms, these have drawn apart: Al–O from 1.97 to 2.83 Å.", "point_group": "C1", "atoms_Å": {"C#1": "0.000 0.000 0.000", "Si#2": "-0.541 -1.290 -1.245", "O#3": "-0.952 0.053 1.247", "O#4": "0.372 -2.573 -0.422", "O#5": "-2.133 -1.342 -0.451", "O#6": "-1.196 -2.419 -2.482", "O#7": "0.916 -1.167 -2.427", "O#8": "-1.199 0.046 -2.475", "Al#9": "-0.321 1.784 0.993", "Al#10": "1.990 0.204 0.580"}, "largest_force_left_eV/Å": 0.006}, "electrons_in_r²SCAN": {"net_spin_μB": 1, "moments_in_the_atoms'_spheres_μB": {"C#1": 0.45}, "least_gap_within_one_spin_at_the_k_point_eV": 2.62, "energies_of_other_net_spins_above_it_unrelaxed_with_80_sites_and_one_k_point_eV": {"3 μB": 4.82}}, "top_of_the_host's_phonon_bands_in_r²SCAN": "877 cm⁻¹, from the force constants of a perfect cell of 190 sites. Those lack the long-range field of the longest longitudinal optical waves, which may lie higher, or in a gap. Without that field a gap among the optical bands can also close, and a mode in it then isn't listed.", "local_modes": [{"r²SCAN_wavenumber_cm⁻¹": 932, "degeneracy": 1, "lies": "6% above the host's phonon bands", "motion": "It's shared by C#1 and Si#2.", "shares_of_its_kinetic_energy": {"C#1": 0.68, "Si#2": 0.17}, "moves_for_a_longest_of_1": {"C#1": "0.31 0.69 0.65", "Si#2": "-0.12 -0.23 -0.20", "O#3": "0.03 0.02 -0.12", "O#5": "-0.04 0.03 0.03", "O#6": "0.03 0.05 0.03", "O#7": "0.03 0.04 0.02", "O#8": "0.02 0.06 0.02", "Al#9": "0.00 -0.10 -0.02"}, "changes_of_bonds_with_those_moves": {"C#1–O#3": -0.47, "C#1–Si#2": 1.33, "C#1–Al#9": -0.95, "C#1–Al#10": -0.58, "Si#2–O#6": -0.39}, "direction_of_C#1's_move": "49° from the c axis", "isotopes_in_r²SCAN": [{"change": "¹³C in place of ¹²C at C#1", "wavenumber_cm⁻¹": 909, "shift_cm⁻¹": -23.2}, {"change": "³⁰Si in place of ²⁸Si at Si#2", "wavenumber_cm⁻¹": 927, "shift_cm⁻¹": -5.2}], "by_method_with_80_sites_and_one_k_point_cm⁻¹": {"r²SCAN": 947, "HSE06": 958, "PBEsol": 938, "RPBE": 943}, "methods'_range_as_%_of_their_mean": 2.1}], "light_atoms_in_r²SCAN": [{"atom": "C#1", "neighbours_Å": {"O#3": 1.57, "Si#2": 1.873, "Al#9": 2.067, "Al#10": 2.082}, "principal_axes": [{"axis": "-0.37 -0.70 -0.61", "force_constant_eV/Å²": 31.7, "own_wavenumber_cm⁻¹": 847, "quartiles_cm⁻¹": [820, 930, 930]}, {"axis": "-0.91 0.14 0.39", "force_constant_eV/Å²": 16.5, "own_wavenumber_cm⁻¹": 612, "quartiles_cm⁻¹": [460, 630, 730]}, {"axis": "0.19 -0.70 0.69", "force_constant_eV/Å²": 12.9, "own_wavenumber_cm⁻¹": 540, "quartiles_cm⁻¹": [440, 530, 620]}]}, {"atom": "Si#2", "neighbours_Å": {"O#4": 1.777, "O#5": 1.78, "O#6": 1.798, "C#1": 1.873, "O#7": 1.88, "O#8": 1.932}, "principal_axes": [{"axis": "-0.32 -0.67 -0.67", "force_constant_eV/Å²": 38.3, "own_wavenumber_cm⁻¹": 610, "quartiles_cm⁻¹": [380, 550, 710]}, {"axis": "-0.91 0.04 0.40", "force_constant_eV/Å²": 26.5, "own_wavenumber_cm⁻¹": 507, "quartiles_cm⁻¹": [320, 460, 580]}, {"axis": "0.25 -0.74 0.63", "force_constant_eV/Å²": 21.4, "own_wavenumber_cm⁻¹": 456, "quartiles_cm⁻¹": [270, 380, 540]}]}], "bonds_by_method_with_80_sites_and_one_k_point_Å": {"C#1–O#3": {"r²SCAN": 1.57, "HSE06": 1.527, "PBEsol": 1.542, "RPBE": 1.574}, "mean from Si#2 to O#4, O#5 and O#6": {"r²SCAN": 1.781, "HSE06": 1.779, "PBEsol": 1.789, "RPBE": 1.789}}, "host_crystal": {"primitive_cell_Å": ["-4.7596 0.0000 0.0000", "2.3798 -4.1219 0.0000", "-2.3798 1.3740 4.3321"], "supercell_matrices": {"190 sites": [[-2, -3, -1], [0, 2, -1], [3, 0, -1]], "80 sites": [[-2, -2, 0], [-2, 0, 0], [0, 0, -2]]}}, "run_times": ["r²SCAN relaxation, force constants and local modes, in VASP, in the small cell (80 atoms): 2,084 s on 16 vCPUs (Intel Xeon).", "r²SCAN relaxation, force constants and local modes, in VASP, in the main cell (190 atoms): 4,830 s on 32 vCPUs (AMD EPYC).", "r²SCAN relaxation and displacements, in VASP, in the small cell (80 atoms): 1,077 s on 16 vCPUs (AMD EPYC).", "HSE06 relaxation and displacements, in VASP, in the small cell (80 atoms): 1,429 s on 32 vCPUs (AMD EPYC).", "PBEsol relaxation and displacements, in VASP, in the small cell (80 atoms): 357 s on 16 vCPUs (AMD EPYC).", "RPBE relaxation and displacements, in VASP, in the small cell (80 atoms): 417 s on 16 vCPUs (AMD EPYC).", "r²SCAN single point at another spin, in VASP, in the small cell (80 atoms): 86 s on 16 vCPUs (Intel Xeon)."]}